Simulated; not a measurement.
{"material": "P4₂/nmc HfO₂(101) on I4₁/amd NbBO₄(100)", "family": "junctions of semiconductors and insulators", "design": {"substrate": "NbBO4", "film": "HfO2 P4_2/nmc", "fit": 1}, "method": "One abrupt interface between two stoichiometric slabs in vacuum, at 0 K, with the film strained to the substrate. Indices are on the axes of each space group's standard setting. Each crystal was relaxed beforehand in r²SCAN+rVV10 in VASP. The learned potential PET-MAD ranked its faces and endings, and with D3 chose the arrangement, and but for magnetic metals and some other magnets set the film's thinning and inner displacements and each slab's far face, which DFT holds as they are. r²SCAN+rVV10 in our DFT code (PAW, 480 eV, dipole correction) relaxed up to 6 Å on each side of the interface, and the same atoms of each slab alone, for up to three pairs of endings. The values are those of the pair with the highest work of separation less the cost of its two cuts, which is the potential's less what the bare slabs gain in DFT. Band edges are those of the unstrained bulk crystals in HSE06, plus any spin–orbit shift from r²SCAN in VASP, lined up by the atoms' potentials in each slab's middle, and followed to the interface along any field there.", "check_against_measurements": {"summary": "The valence offsets were compared with published measurements on 103 pairs, whatever face was measured, and the conduction offsets on 40, many of them derived from measured gaps. They were 0.91 and 0.93 eV off (root mean square). Half of the valence offsets were within 0.38 eV, but 19 missed by over 1 eV, and the worst by 3.9 eV. Sorted afterwards, those with a face that is said to be made neutral by a partly filled plane, or with a warning of a field, did no better than predicting no change, and those with a gap of over 6 eV were about 1.2 eV off. The work and the dipole are unchecked. About a fifth of the library was added after this comparison: most of its magnets, ordered alloys and semimetals, every crystal of over 24 atoms, and those with Pr, Nd or a noble gas.", "properties": {"valence offset": {"bar": "missed, with a mean error in a change of 0.92 eV, against a bar of 0.35 and 1.76 for predicting no change", "least_change_taken_as_resolved": "0.95 eV"}, "conduction offset": {"bar": "missed, with a mean error in a change of 0.70 eV, against a bar of 0.35 and 1.42 for predicting no change", "least_change_taken_as_resolved": "0.95 eV"}}}, "warnings": ["Nothing tests how far the two crystals would react in time, or whether this interface could be grown. Other faces, endings or oxygen contents can give very different values."], "caution": "Some of these results are doubtful; see the notes after them.", "substrate": {"formula": "NbBO4", "space_group": "I4_1/amd", "lattice_lengths_A": [6.216, 6.216, 5.482], "face": "(100)", "cells_in_the_ending": 1, "outer_planes_before_relaxing": "O₂, Nb₂B₂O₄ at 1.1 Å, O₂ at 2.2 Å", "on_the_relaxed_bare_face": "each element's outermost atom lies at a depth of 0.0 Å for O, 1.0 Å for B and 1.1 Å for Nb", "hse06_gap_eV": 4.3, "r2scan_rvv10_gap_without_spin_orbit_coupling_eV": 3.18, "spin_orbit_coupling_included": true, "bare_ionisation_energy_eV": 8.84, "bare_electron_affinity_eV": 4.53}, "film": {"formula": "HfO2", "space_group": "P4_2/nmc", "lattice_lengths_A": [3.564, 3.564, 5.152], "face": "(101)", "cells_in_the_ending": 1, "outer_planes_before_relaxing": "O₂, Hf₂ at 0.9 Å, O₂ at 1.6 Å, O₂ at 3.1 Å", "on_the_relaxed_bare_face": "each element's outermost atom lies at a depth of 0.0 Å for O and 0.9 Å for Hf", "note": "The lattice lengths are the unstrained crystal's, and the bare levels the strained film's.", "hse06_gap_eV": 6.3, "r2scan_rvv10_gap_without_spin_orbit_coupling_eV": 5.16, "spin_orbit_coupling_included": true, "bare_ionisation_energy_eV": 8.22, "bare_electron_affinity_eV": 1.91}, "fit": "3 cells of HfO₂(101) on 2 of NbBO₄(100), with [10-1] along [010], in 68.2 Å² and 270 atoms; the film is strained by +2.5% and −0.8% in the plane and −0.9% along its normal", "values": {"valence_offset_eV": -0.33, "conduction_offset_eV": 1.67, "work_of_separation_J_per_m2": 1.74, "shortest_distance_across_A": 1.85, "interface_dipole_eV": -0.95, "alignment": "straddling (type I), with the lower conduction edge in NbBO₄ and the higher valence edge in NbBO₄"}, "standard_errors": {}, "definitions": {"valence_offset_eV": "The film's valence edge less the substrate's.", "conduction_offset_eV": "The film's conduction edge less the substrate's.", "work_of_separation_J_per_m2": "The energy to part the interface into two relaxed slabs, with the film still strained.", "shortest_distance_across_A": "The shortest distance between an atom of the substrate and one of the film.", "interface_dipole_eV": "How far joining raises the film's levels against the substrate's, from where a common vacuum level puts them."}, "search": ["the learned potential PET-MAD, with D3's dispersion, relaxed 32 placings, and has a work of separation of 1.63 J/m² for this one", "NbBO₄ ends, before relaxing and in one cell of its face, in O₂, Nb₂B₂O₄ at 1.1 Å, O₂ at 2.2 Å", "HfO₂ ends, before relaxing and in one cell of its face, in O₂, Hf₂ at 0.9 Å, O₂ at 1.6 Å, O₂ at 3.1 Å"], "other_endings": [], "bonding": "shortest distance across 1.85 Å (O–Nb, the film's atom first); contacts within 1.17 times their covalent radii and 0.7 Å of both atoms' shortest: O–Nb 5.9 per nm² at 1.85–2.36 Å, Hf–O 5.9 per nm² at 2.04–2.16 Å", "structure": {"cell_A": [[0.0, 6.216, 0.0], [-10.964, 0.0, 0.0], [0.0, 0.0, 51.2]], "symbols": "O O Nb Nb B B O O O O O O O O Nb Nb B B O O O O O O O O Nb Nb B B O O O O O O O O Nb Nb B B O O O O O O O O Nb Nb B B O O O O O O O O Nb Nb B B O O O O O O O O Nb Nb B B O O O O O O O O Nb Nb B B O O O O O O O O Nb Nb B B O O O O O O O O Nb Nb B B O O O O O O O O Nb Nb B B O O O O O O O O Nb Nb B B O O O O O O O O Hf Hf O O O O Hf Hf O O O O Hf Hf O O O O Hf Hf O O O O Hf Hf O O O O Hf Hf O O O O Hf Hf O O O O Hf Hf O O O O Hf Hf O O O O Hf Hf O O O O Hf Hf O O O O Hf Hf O O O O Hf Hf O O O O Hf Hf O O O O Hf Hf O O O O Hf Hf O O O O Hf Hf O O O O Hf Hf O O O O Hf Hf O O O O Hf Hf O O O O Hf Hf O O", "substrate_atoms": 144, "positions_from_the_learned_potential_A": [[-1.08, 3.11, 6.53], [-0.29, 0.0, 6.53], [-4.2, 6.21, 7.65], [-2.65, 3.11, 7.66], [-5.5, 3.1, 7.5], [-1.35, 6.21, 7.5], [-4.49, 2.02, 7.48], [-2.36, 1.08, 7.48], [-4.49, 4.19, 7.48], [-2.36, 5.13, 7.48], [-0.47, 6.21, 8.76], [-0.9, 3.11, 8.76], [-3.71, 6.21, 9.62], [-3.14, 3.11, 9.61], [-1.36, 3.11, 10.73], [-5.49, 0.0, 10.73], [-2.75, 6.22, 10.74], [-4.11, 3.11, 10.74], [-1.79, 5.1, 10.74], [-5.06, 4.22, 10.74], [-1.79, 1.11, 10.74], [-5.06, 2.0, 10.74], [-3.15, 3.11, 11.84], [-3.7, 0.0, 11.84], [-0.96, 3.11, 12.73], [-0.41, 0.0, 12.73], [-4.11, 0.0, 13.84], [-2.74, 3.11, 13.84], [-5.48, 3.11, 13.84], [-1.37, 0.0, 13.84], [-4.52, 2.0, 13.84], [-2.33, 1.11, 13.84], [-4.52, 4.22, 13.84], [-2.33, 5.11, 13.84], [-0.41, 0.0, 14.95], [-0.96, 3.11, 14.95], [-3.7, 0.0, 15.84], [-3.15, 3.11, 15.84], [-1.37, 3.11, 16.95], [-5.48, 0.0, 16.95], [-2.74, 0.0, 16.95], [-4.11, 3.11, 16.95], [-1.78, 5.11, 16.95], [-5.07, 4.22, 16.95], [-1.78, 1.11, 16.95], [-5.07, 2.0, 16.95], [-3.15, 3.11, 18.06], [-3.7, 0.0, 18.06], [-0.96, 3.11, 18.95], [-0.41, 0.0, 18.95], [-4.12, 0.0, 20.08], [-2.73, 3.11, 20.08], [-5.49, 3.1, 20.06], [-1.36, 6.21, 20.06], [-4.52, 2.0, 20.07], [-2.32, 1.11, 20.08], [-4.54, 4.22, 20.08], [-2.33, 5.11, 20.06], [-0.38, 6.18, 21.15], [-0.94, 3.15, 21.15], [-3.7, 6.2, 22.1], [-3.16, 3.15, 22.09], [-1.41, 3.18, 23.18], [-5.43, 0.03, 23.21], [-2.68, 0.12, 23.15], [-4.21, 3.18, 23.13], [-1.77, 5.17, 23.2], [-5.18, 4.25, 22.94], [-1.7, 1.17, 22.93], [-5.1, 2.0, 23.06], [-3.61, 3.37, 24.38], [-3.38, 0.36, 24.36], [-6.57, 3.11, 6.53], [-5.77, 0.0, 6.53], [-9.68, 6.21, 7.65], [-8.14, 3.11, 7.66], [-0.02, 3.1, 7.5], [-6.83, 6.21, 7.5], [-9.97, 2.02, 7.48], [-7.84, 1.08, 7.48], [-9.98, 4.19, 7.48], [-7.84, 5.13, 7.48], [-5.95, 6.21, 8.76], [-6.39, 3.11, 8.76], [-9.2, 6.21, 9.62], [-8.62, 3.11, 9.61], [-6.84, 3.11, 10.73], [-0.01, 0.0, 10.73], [-8.23, 6.22, 10.74], [-9.59, 3.11, 10.74], [-7.28, 5.1, 10.74], [-10.54, 4.22, 10.74], [-7.28, 1.11, 10.74], [-10.54, 2.0, 10.74], [-8.64, 3.11, 11.84], [-9.18, 0.0, 11.84], [-6.44, 3.11, 12.73], [-5.89, 0.0, 12.73], [-9.59, 0.0, 13.84], [-8.22, 3.11, 13.84], [0.0, 3.11, 13.84], [-6.85, 0.0, 13.84], [-10.01, 2.0, 13.84], [-7.81, 1.11, 13.84], [-10.01, 4.22, 13.84], [-7.81, 5.11, 13.84], [-5.89, 0.0, 14.95], [-6.44, 3.11, 14.95], [-9.18, 0.0, 15.84], [-8.64, 3.11, 15.84], [-6.85, 3.11, 16.95], [0.0, 0.0, 16.95], [-8.22, 0.0, 16.95], [-9.59, 3.11, 16.95], [-7.26, 5.11, 16.95], [-10.55, 4.22, 16.95], [-7.26, 1.11, 16.95], [-10.55, 2.0, 16.95], [-8.64, 3.11, 18.06], [-9.18, 0.0, 18.06], [-6.44, 3.11, 18.95], [-5.89, 0.0, 18.95], [-9.58, 6.21, 20.06], [-8.23, 3.1, 20.06], [-0.0, 3.11, 20.05], [-6.85, 0.0, 20.07], [-10.01, 2.0, 20.06], [-7.81, 1.11, 20.04], [-10.0, 4.22, 20.04], [-7.8, 5.1, 20.06], [-5.9, 0.03, 21.17], [-6.48, 3.07, 21.14], [-9.16, 0.03, 22.06], [-8.66, 3.15, 22.08], [-6.89, 3.15, 23.17], [-10.96, 0.08, 23.15], [-8.24, 0.04, 23.22], [-9.59, 3.19, 23.23], [-7.28, 5.16, 23.22], [-10.58, 4.28, 23.28], [-7.25, 1.12, 23.32], [-10.53, 2.07, 23.2], [-8.6, 3.28, 24.31], [-9.27, 0.12, 24.26], [-1.1, 2.51, 44.67], [-9.87, 5.26, 44.36], [-9.71, 1.21, 43.68], [-0.74, 4.3, 43.79], [-0.66, 0.43, 43.1], [-10.15, 3.05, 42.85], [-0.96, 4.49, 41.76], [-9.81, 0.95, 41.43], [-9.84, 3.19, 40.83], [-0.66, 0.1, 40.87], [-0.73, 2.37, 40.26], [-10.02, 5.04, 39.98], [-0.78, 0.22, 38.8], [-9.92, 2.92, 38.52], [-9.92, 5.18, 37.93], [-0.79, 2.09, 37.94], [-0.79, 4.34, 37.35], [-9.92, 0.83, 37.08], [-0.78, 2.23, 35.89], [-9.92, 4.93, 35.61], [-9.92, 0.97, 35.02], [-0.79, 4.1, 35.04], [-0.79, 0.14, 34.45], [-9.92, 2.84, 34.17], [-0.78, 4.24, 32.99], [-9.92, 0.73, 32.71], [-9.92, 2.98, 32.12], [-0.79, 6.11, 32.13], [-0.79, 2.15, 31.54], [-9.92, 4.86, 31.26], [-0.81, 0.04, 30.07], [-9.97, 2.79, 29.87], [-9.91, 5.11, 29.22], [-0.77, 1.91, 29.28], [-0.8, 4.2, 28.61], [-9.96, 0.79, 28.37], [-1.3, 2.09, 27.32], [-9.93, 4.93, 26.98], [-9.63, 0.68, 26.28], [-0.67, 3.86, 26.5], [-0.57, 0.07, 25.41], [-10.0, 2.66, 26.23], [-4.75, 2.51, 44.67], [-2.56, 5.26, 44.36], [-2.4, 1.21, 43.68], [-4.4, 4.3, 43.79], [-4.31, 0.43, 43.1], [-2.84, 3.05, 42.85], [-4.62, 4.49, 41.76], [-2.5, 0.95, 41.43], [-2.53, 3.19, 40.83], [-4.31, 0.1, 40.87], [-4.39, 2.37, 40.26], [-2.71, 5.04, 39.98], [-4.44, 0.22, 38.8], [-2.61, 2.92, 38.52], [-2.61, 5.18, 37.93], [-4.44, 2.09, 37.94], [-4.44, 4.34, 37.35], [-2.61, 0.83, 37.08], [-4.44, 2.23, 35.89], [-2.61, 4.93, 35.61], [-2.61, 0.97, 35.02], [-4.44, 4.1, 35.04], [-4.44, 0.14, 34.45], [-2.61, 2.84, 34.17], [-4.44, 4.24, 32.99], [-2.61, 0.73, 32.71], [-2.61, 2.98, 32.12], [-4.44, 6.11, 32.13], [-4.44, 2.15, 31.54], [-2.61, 4.86, 31.26], [-4.42, 6.18, 30.1], [-2.6, 2.64, 29.84], [-2.66, 4.96, 29.25], [-4.38, 1.79, 29.09], [-4.3, 4.0, 28.56], [-2.83, 0.47, 28.25], [-4.27, 1.96, 26.76], [-2.64, 4.84, 26.54], [-2.4, 0.73, 26.19], [-4.51, 3.93, 26.13], [-5.46, 5.77, 25.15], [-1.36, 2.75, 24.97], [-8.41, 2.51, 44.67], [-6.22, 5.26, 44.36], [-6.06, 1.21, 43.68], [-8.05, 4.3, 43.79], [-7.97, 0.43, 43.1], [-6.49, 3.05, 42.85], [-8.27, 4.49, 41.76], [-6.16, 0.95, 41.43], [-6.19, 3.19, 40.83], [-7.97, 0.1, 40.87], [-8.04, 2.37, 40.26], [-6.37, 5.04, 39.98], [-8.09, 0.22, 38.8], [-6.27, 2.92, 38.52], [-6.27, 5.18, 37.93], [-8.1, 2.09, 37.94], [-8.09, 4.34, 37.35], [-6.27, 0.83, 37.08], [-8.09, 2.23, 35.89], [-6.27, 4.93, 35.61], [-6.27, 0.97, 35.02], [-8.1, 4.1, 35.04], [-8.09, 0.14, 34.45], [-6.27, 2.84, 34.17], [-8.09, 4.24, 32.99], [-6.27, 0.73, 32.71], [-6.27, 2.98, 32.12], [-8.1, 6.11, 32.13], [-8.09, 2.15, 31.54], [-6.27, 4.86, 31.26], [-8.07, 0.07, 30.01], [-6.25, 2.64, 29.72], [-6.19, 4.86, 29.13], [-8.19, 1.98, 29.28], [-8.18, 4.12, 28.7], [-5.85, 0.46, 28.16], [-7.87, 1.95, 27.22], [-6.25, 4.15, 27.18], [-6.26, 1.04, 26.29], [-8.16, 3.86, 26.35], [-7.82, 5.93, 26.17], [-6.33, 2.88, 25.15]], "relaxed_positions_A": [[-1.08, 3.11, 6.53], [-0.29, 0.0, 6.53], [-4.2, 6.21, 7.65], [-2.65, 3.11, 7.66], [-5.5, 3.1, 7.5], [-1.35, 6.21, 7.5], [-4.49, 2.02, 7.48], [-2.36, 1.08, 7.48], [-4.49, 4.19, 7.48], [-2.36, 5.13, 7.48], [-0.47, 6.21, 8.76], [-0.9, 3.11, 8.76], [-3.71, 6.21, 9.62], [-3.14, 3.11, 9.61], [-1.36, 3.11, 10.73], [-5.49, 0.0, 10.73], [-2.75, 6.22, 10.74], [-4.11, 3.11, 10.74], [-1.79, 5.1, 10.74], [-5.06, 4.22, 10.74], [-1.79, 1.11, 10.74], [-5.06, 2.0, 10.74], [-3.15, 3.11, 11.84], [-3.7, 0.0, 11.84], [-0.96, 3.11, 12.73], [-0.41, 0.0, 12.73], [-4.11, 0.0, 13.84], [-2.74, 3.11, 13.84], [-5.48, 3.11, 13.84], [-1.37, 0.0, 13.84], [-4.52, 2.0, 13.84], [-2.33, 1.11, 13.84], [-4.52, 4.22, 13.84], [-2.33, 5.11, 13.84], [-0.41, 0.0, 14.95], [-0.96, 3.11, 14.95], [-3.7, 0.0, 15.84], [-3.15, 3.11, 15.84], [-1.37, 3.11, 16.95], [-5.48, 0.0, 16.95], [-2.74, 0.0, 16.95], [-4.11, 3.11, 16.95], [-1.78, 5.11, 16.95], [-5.07, 4.22, 16.95], [-1.78, 1.11, 16.95], [-5.07, 2.0, 16.95], [-3.15, 3.11, 18.06], [-3.7, 0.0, 18.06], [-0.96, 3.11, 18.95], [-0.41, 0.0, 18.95], [-4.12, 0.0, 20.07], [-2.74, 3.11, 20.07], [-5.49, 3.1, 20.06], [-1.37, 6.21, 20.06], [-4.52, 2.0, 20.07], [-2.32, 1.11, 20.08], [-4.54, 4.21, 20.08], [-2.33, 5.11, 20.06], [-0.38, 6.18, 21.16], [-0.94, 3.15, 21.15], [-3.7, 6.2, 22.1], [-3.15, 3.14, 22.1], [-1.4, 3.18, 23.17], [-5.43, 0.02, 23.2], [-2.68, 0.12, 23.15], [-4.2, 3.17, 23.13], [-1.77, 5.17, 23.22], [-5.18, 4.25, 22.94], [-1.71, 1.17, 22.94], [-5.1, 2.0, 23.08], [-3.61, 3.37, 24.39], [-3.4, 0.35, 24.35], [-6.57, 3.11, 6.53], [-5.77, 0.0, 6.53], [-9.68, 6.21, 7.65], [-8.14, 3.11, 7.66], [-0.02, 3.1, 7.5], [-6.83, 6.21, 7.5], [-9.97, 2.02, 7.48], [-7.84, 1.08, 7.48], [-9.98, 4.19, 7.48], [-7.84, 5.13, 7.48], [-5.95, 6.21, 8.76], [-6.39, 3.11, 8.76], [-9.2, 6.21, 9.62], [-8.62, 3.11, 9.61], [-6.84, 3.11, 10.73], [-0.01, 0.0, 10.73], [-8.23, 6.22, 10.74], [-9.59, 3.11, 10.74], [-7.28, 5.1, 10.74], [-10.54, 4.22, 10.74], [-7.28, 1.11, 10.74], [-10.54, 2.0, 10.74], [-8.64, 3.11, 11.84], [-9.18, 0.0, 11.84], [-6.44, 3.11, 12.73], [-5.89, 0.0, 12.73], [-9.59, 0.0, 13.84], [-8.22, 3.11, 13.84], [0.0, 3.11, 13.84], [-6.85, 0.0, 13.84], [-10.01, 2.0, 13.84], [-7.81, 1.11, 13.84], [-10.01, 4.22, 13.84], [-7.81, 5.11, 13.84], [-5.89, 0.0, 14.95], [-6.44, 3.11, 14.95], [-9.18, 0.0, 15.84], [-8.64, 3.11, 15.84], [-6.85, 3.11, 16.95], [0.0, 0.0, 16.95], [-8.22, 0.0, 16.95], [-9.59, 3.11, 16.95], [-7.26, 5.11, 16.95], [-10.55, 4.22, 16.95], [-7.26, 1.11, 16.95], [-10.55, 2.0, 16.95], [-8.64, 3.11, 18.06], [-9.18, 0.0, 18.06], [-6.44, 3.11, 18.95], [-5.89, 0.0, 18.95], [-9.58, 6.21, 20.05], [-8.23, 3.1, 20.05], [-0.0, 3.11, 20.05], [-6.85, 0.0, 20.07], [-10.01, 1.99, 20.06], [-7.81, 1.11, 20.05], [-10.0, 4.22, 20.04], [-7.8, 5.1, 20.07], [-5.9, 0.03, 21.17], [-6.48, 3.06, 21.15], [-9.16, 0.03, 22.06], [-8.66, 3.14, 22.08], [-6.89, 3.15, 23.16], [-10.96, 0.08, 23.14], [-8.25, 0.04, 23.22], [-9.59, 3.18, 23.23], [-7.28, 5.15, 23.23], [-10.58, 4.27, 23.28], [-7.25, 1.11, 23.34], [-10.53, 2.06, 23.19], [-8.61, 3.26, 24.32], [-9.27, 0.11, 24.27], [-1.1, 2.52, 44.66], [-9.88, 5.28, 44.36], [-9.72, 1.23, 43.67], [-0.75, 4.32, 43.78], [-0.66, 0.45, 43.1], [-10.15, 3.06, 42.84], [-0.97, 4.51, 41.75], [-9.82, 0.96, 41.43], [-9.85, 3.21, 40.83], [-0.66, 0.12, 40.86], [-0.74, 2.38, 40.26], [-10.03, 5.06, 39.97], [-0.79, 0.24, 38.79], [-9.93, 2.94, 38.51], [-9.93, 5.2, 37.92], [-0.79, 2.11, 37.94], [-0.79, 4.36, 37.35], [-9.93, 0.85, 37.07], [-0.79, 2.25, 35.89], [-9.93, 4.95, 35.61], [-9.93, 0.99, 35.02], [-0.79, 4.12, 35.03], [-0.79, 0.16, 34.44], [-9.93, 2.86, 34.16], [-0.79, 4.26, 32.98], [-9.93, 0.75, 32.7], [-9.93, 3.0, 32.11], [-0.79, 6.13, 32.13], [-0.79, 2.17, 31.54], [-9.93, 4.87, 31.26], [-0.82, 0.06, 30.06], [-9.98, 2.8, 29.88], [-9.91, 5.13, 29.21], [-0.77, 1.93, 29.27], [-0.8, 4.21, 28.62], [-9.98, 0.82, 28.38], [-1.34, 2.13, 27.32], [-9.94, 4.97, 26.98], [-9.64, 0.7, 26.27], [-0.69, 3.9, 26.5], [-0.59, 0.09, 25.43], [-10.0, 2.69, 26.28], [-4.76, 2.52, 44.66], [-2.57, 5.28, 44.36], [-2.41, 1.23, 43.67], [-4.4, 4.32, 43.78], [-4.32, 0.45, 43.1], [-2.84, 3.06, 42.84], [-4.62, 4.51, 41.75], [-2.51, 0.96, 41.43], [-2.54, 3.21, 40.83], [-4.32, 0.12, 40.86], [-4.4, 2.38, 40.26], [-2.72, 5.06, 39.97], [-4.45, 0.24, 38.79], [-2.62, 2.94, 38.51], [-2.62, 5.2, 37.92], [-4.45, 2.11, 37.94], [-4.45, 4.36, 37.35], [-2.62, 0.85, 37.07], [-4.45, 2.25, 35.89], [-2.62, 4.95, 35.61], [-2.62, 0.99, 35.02], [-4.45, 4.12, 35.03], [-4.45, 0.16, 34.44], [-2.62, 2.86, 34.16], [-4.45, 4.26, 32.98], [-2.62, 0.75, 32.7], [-2.62, 3.0, 32.11], [-4.45, 6.13, 32.13], [-4.45, 2.17, 31.54], [-2.62, 4.87, 31.26], [-4.42, 6.2, 30.1], [-2.6, 2.65, 29.84], [-2.67, 4.98, 29.24], [-4.38, 1.82, 29.09], [-4.32, 4.02, 28.6], [-2.84, 0.5, 28.25], [-4.29, 1.99, 26.76], [-2.66, 4.86, 26.56], [-2.42, 0.77, 26.18], [-4.53, 3.96, 26.11], [-5.48, 5.78, 25.17], [-1.34, 2.77, 24.98], [-8.41, 2.52, 44.66], [-6.22, 5.28, 44.36], [-6.06, 1.23, 43.67], [-8.06, 4.32, 43.78], [-7.97, 0.45, 43.1], [-6.5, 3.06, 42.84], [-8.28, 4.51, 41.75], [-6.16, 0.96, 41.43], [-6.19, 3.21, 40.83], [-7.97, 0.12, 40.86], [-8.05, 2.38, 40.26], [-6.38, 5.06, 39.97], [-8.1, 0.24, 38.79], [-6.27, 2.94, 38.51], [-6.27, 5.2, 37.92], [-8.1, 2.11, 37.94], [-8.1, 4.36, 37.35], [-6.27, 0.85, 37.07], [-8.1, 2.25, 35.89], [-6.27, 4.95, 35.61], [-6.27, 0.99, 35.02], [-8.1, 4.12, 35.03], [-8.1, 0.16, 34.44], [-6.27, 2.86, 34.16], [-8.1, 4.26, 32.98], [-6.27, 0.75, 32.7], [-6.27, 3.0, 32.11], [-8.1, 6.13, 32.13], [-8.1, 2.17, 31.54], [-6.27, 4.87, 31.26], [-8.07, 0.08, 30.01], [-6.26, 2.65, 29.72], [-6.2, 4.88, 29.13], [-8.2, 2.0, 29.27], [-8.19, 4.13, 28.7], [-5.85, 0.47, 28.15], [-7.87, 1.98, 27.22], [-6.26, 4.15, 27.19], [-6.26, 1.06, 26.29], [-8.17, 3.89, 26.34], [-7.83, 5.95, 26.2], [-6.34, 2.91, 25.15]], "largest_force_eV_per_A": 0.078}, "notes_on_the_results": {"warnings": ["The joined cell has rearranged, moving an atom of O in HfO₂ by 1.4 Å, and another search could end elsewhere."]}, "run_times": ["structure search with the learned potential PET-MAD and D3 (270 atoms): 817 s on 16 vCPUs (AMD EPYC).", "r²SCAN+rVV10 potentials and edges of a bulk crystal in our DFT code, 2 runs (6 to 12 atoms): 4 to 6 s each on 16 vCPUs (AMD EPYC).", "HSE06 band edges of a bulk crystal in our DFT code, 2 runs (6 to 12 atoms): 7 to 11 s each on 16 vCPUs (AMD EPYC).", "r²SCAN+rVV10 relaxation of a slab in our DFT code, 3 runs (126 to 270 atoms): 92 to 1,824 s each on 16 vCPUs (AMD EPYC).", "r²SCAN+rVV10 single point of a slab in our DFT code, 3 runs (126 to 270 atoms): 39 to 774 s each on 16 vCPUs (AMD EPYC, Intel Xeon)."]}